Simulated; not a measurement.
{"formula": "Sr7Ge3N2", "space_group": "Cmmm", "property": "plasma frequency and Fermi velocity", "method": {"name": "r²SCAN", "program": "The DFT code and BoltzTraP2 26.3.1", "known_error": "In our tests on 28 metals, its plasma frequencies missed the measured ones by 13% in the median and were mostly too high, most of all in the magnets Fe and FeSn, at 1.7 and 2.6 times the measured."}, "notes": ["BoltzTraP2 interpolated the bands from 2099 irreducible k-points. The sums over the Fermi surface are at 300 K, without spin–orbit coupling. The plasma frequency is Drude's, unscreened. All electrons are taken to have one mean free path λ, which isn't calculated. Correlations that make electrons heavier are left out."], "values": {"plasma_frequency_eV": 1.64, "rms_fermi_velocity_1e5_m_per_s": 3.51, "resistivity_times_mean_free_path_1e-16_ohm_m2": 72.7, "lowest_plasma_frequency_eV": 0.54, "highest_plasma_frequency_eV": 2.23, "resistivity_times_mean_free_path_along_best_axis_1e-16_ohm_m2": 39.3, "resistivity_times_mean_free_path_along_worst_axis_1e-16_ohm_m2": 447}, "structure": {"cell": {"a": 5.048, "b": 25.044, "c": 5.153}, "sites": [["Sr", "2a", 0, 0, 0], ["Sr", "4i", 0, 0.202, 0], ["Sr", "4i", 0, 0.4028, 0], ["Sr", "4j", 0, 0.097, 0.5], ["Ge", "2c", 0.5, 0, 0.5], ["Ge", "4j", 0, 0.2849, 0.5], ["N", "4i", 0, 0.1055, 0]], "relaxed_in": "r²SCAN", "starting_structure": "a guess, made by putting other elements into a known structure and scaling its cell"}, "ground_state": {"method": "r²SCAN", "program": "dft", "energy_above_hull_meV_per_atom": 55, "magnetic_order": "none"}, "notes_on_the_results": {"notes": ["The plasma frequency is 2.23 eV along a, 1.66 along c and 0.54 along b, with a root mean square of 1.64. On their own k-mesh, these sums have 0.23 states per eV and atom at the Fermi level.", "The resistivity times λ is 39.3 × 10⁻¹⁶ Ω m² along a, 73.5 along c and 447 along b, with a harmonic mean of 72.7."]}, "run_times": {"this_property": ["r²SCAN single point with band energies, 9 runs (12 atoms, 160 k-points): from 10 s (bands at 125 k-points) to 80 s (bands at 2,099 k-points) on 16 vCPUs (AMD EPYC), summing to 3.9 min.", "BoltzTraP2, band interpolation and Boltzmann transport, 5 runs (12 atoms, 5 bands): from 3 s (60 irreducible k-points) to 29 s (2,099 irreducible k-points) on 4 vCPUs (AMD EPYC), summing to 44 s.", "Together these used 65 vCPU-minutes."]}}